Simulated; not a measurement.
{"formula": "Sr3Pt4Al4", "space_group": "Cmcm", "property": "Bader charges", "method": {"name": "r²SCAN, with Bader's analysis of the density", "program": "our DFT code", "known_error": "In our tests on over 100 crystals, our DFT code's and VASP's mean charges of an element differed by 0.01 e in the median, and by about 0.3 e at most, in perchlorates, where our DFT code's match a calculation with all the electrons."}, "notes": ["Sites are numbered by element in the order of the structure's list, and are given only where an element's atoms differ by 0.05 e or more.", "A Bader charge is not an oxidation state: in a salt it's usually smaller, and in an alloy it also counts how the atoms share the space.", "Our own script averages the atoms' charges, and gives any maximum of the density on a bond between two like atoms of a non-metal or metalloid to those atoms.", "Electrons between the atoms, as in an electride, count as an atom's unless the density has a maximum there.", "The values leave out spin–orbit coupling."], "values": {"mean_charges_e": {"Sr": 1.39, "Pt": -2.87, "Al": 1.83}, "charges_of_unlike_sites_e": {"Al1": 1.87, "Al2": 1.78}, "mean_basin_volumes_Å3": {"Sr": 20.0, "Pt": 38.6, "Al": 7.8}}, "structure": {"cell": {"a": 10.889, "b": 7.947, "c": 11.34}, "sites": [["Sr", "4c", 0, 0.0546, 0.25], ["Sr", "8e", 0.2198, 0, 0], ["Pt", "8f", 0, 0.2681, 0.5693], ["Pt", "8g", 0.1832, 0.3712, 0.25], ["Al", "8f", 0, 0.4222, 0.1197], ["Al", "8g", 0.1365, 0.6804, 0.25]], "relaxed_in": "r²SCAN", "starting_structure": "a guess, made by putting other elements into another crystal's structure, and relaxing or resizing it with learned potentials"}, "ground_state": {"method": "r²SCAN", "program": "our DFT code", "energy_above_hull_meV_per_atom": 21, "magnetic_order": "none"}, "run_times": {"this_property": ["Our DFT code, r²SCAN single point with Bader charges (22 atoms, 240 k-points): 39 s on 16 vCPUs (Intel Xeon)."]}}